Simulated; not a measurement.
{"series": "Selective deposition: Mo(CO)₆ [hexacarbonylmolybdenum] on a layer of SiPh(OMe)₃ [trimethoxy(phenyl)silane] on each surface", "what_changes": "the surface", "about": "These values are gathered from the members' own records, and the series may have further members that aren't given here. A pair of members is compared in the methods that have both. The methods disagree on it if two put it in opposite orders, each by more than any stated margin, and it's otherwise too close to tell if one is within that margin. Signs are counted likewise. A percentage is null where the mean size is within the margin. Agreement between methods doesn't show that they're right.", "quantities": [{"quantity": "the whole precursor's adsorption energy on the full layer, in eV", "methods_and_checks": ["Plane-wave PAW DFT on slabs in the DFT code. Learned potentials proposed the structures, r²SCAN+rVV10 converged them, and any other method is a single point on those. Energies have no zero-point terms. Each member has the fastest of its searched reactions, by transition-state theory at 250 °C and 10 Pa, so the sort can change along the series. A product can fall back until its by-product leaves, or until a further step uses it up, which is assumed to take a second. An H atom that splits off an arriving molecule on a metal is assumed not to return. The layer is one packing in a small periodic cell, on an ideal slab, and a missing molecule repeats in every cell. A real layer has a range of gaps, and boundaries and dirt, and can spread aside to make room. A co-reactant can also change it, as by hydrolysing a silane's remaining ligands. So these numbers don't say whether a real film grows. No barrier in a layer has been checked against a measurement. Forty cases on layers were searched again, from another seed and with twice the effort. In r²SCAN+rVV10, 76 bound states moved by 0.06 eV on average (5% of the binding), and three were lower by 0.2 to 0.9 eV. 126 reactions' tops moved by 0.15 eV (13% of their mean distance from the gas's level): 12 were lower by 0.2 to 1.3 eV, and 14 higher by 0.2 to 1.0. So the fastest rate at 250 °C moved over a hundredfold on 17 of 75 faces. Both searches share their potentials and their rules for sites, and can miss the same path. These are calculated steps on ideal slabs, and no forecast of whether or where a film grows, even where the methods agree. A rule that we built on such steps called 22 of 50 published cases of selective deposition rightly (44%), where always saying “no selectivity” gets 25."], "members": [{"member": "amorphous Al₂O₃ with 7.2 OH per nm²", "r²SCAN+rVV10": -0.61, "rev-vdW-DF2": -0.44, "optB88-vdW": -0.77, "HSE06-D3(BJ)": -0.62, "ωB97M-V": -0.72}, {"member": "amorphous SiO₂ with 4.1 OH per nm²", "r²SCAN+rVV10": -0.63, "rev-vdW-DF2": -0.53, "optB88-vdW": -0.81, "HSE06-D3(BJ)": -0.69, "ωB97M-V": -0.66}, {"member": "bare Mo(110)", "r²SCAN+rVV10": -0.73, "rev-vdW-DF2": -0.61, "optB88-vdW": -0.87}, {"member": "bare W(110)", "r²SCAN+rVV10": -0.81, "rev-vdW-DF2": -0.62, "optB88-vdW": -0.86}]}, {"quantity": "the energy of the fastest reaction's top on the full layer, from the reactants, in eV", "methods_and_checks": ["Plane-wave PAW DFT on slabs in the DFT code. Learned potentials proposed the structures, r²SCAN+rVV10 converged them, and any other method is a single point on those. Energies have no zero-point terms. Each member has the fastest of its searched reactions, by transition-state theory at 250 °C and 10 Pa, so the sort can change along the series. A product can fall back until its by-product leaves, or until a further step uses it up, which is assumed to take a second. An H atom that splits off an arriving molecule on a metal is assumed not to return. The layer is one packing in a small periodic cell, on an ideal slab, and a missing molecule repeats in every cell. A real layer has a range of gaps, and boundaries and dirt, and can spread aside to make room. A co-reactant can also change it, as by hydrolysing a silane's remaining ligands. So these numbers don't say whether a real film grows. No barrier in a layer has been checked against a measurement. Forty cases on layers were searched again, from another seed and with twice the effort. In r²SCAN+rVV10, 76 bound states moved by 0.06 eV on average (5% of the binding), and three were lower by 0.2 to 0.9 eV. 126 reactions' tops moved by 0.15 eV (13% of their mean distance from the gas's level): 12 were lower by 0.2 to 1.3 eV, and 14 higher by 0.2 to 1.0. So the fastest rate at 250 °C moved over a hundredfold on 17 of 75 faces. Both searches share their potentials and their rules for sites, and can miss the same path. These are calculated steps on ideal slabs, and no forecast of whether or where a film grows, even where the methods agree. A rule that we built on such steps called 22 of 50 published cases of selective deposition rightly (44%), where always saying “no selectivity” gets 25."], "members": [{"member": "amorphous Al₂O₃ with 7.2 OH per nm²", "note": "[C₈H₁₁O₂Si]* + Mo(CO)₆ → [C₈H₁₁O₂Si]Mo(CO)₅* + CO, where the inhibitor's group is in square brackets.", "r²SCAN+rVV10": 0.7, "rev-vdW-DF2": 0.89, "optB88-vdW": 0.54, "HSE06-D3(BJ)": 0.78, "ωB97M-V": 0.55}, {"member": "amorphous SiO₂ with 4.1 OH per nm²", "note": "[C₈H₁₁O₂Si]* + Mo(CO)₆ → [C₈H₁₁O₂Si]Mo(CO)₅* + CO, where the inhibitor's group is in square brackets.", "r²SCAN+rVV10": 0.63, "rev-vdW-DF2": 0.76, "optB88-vdW": 0.41, "HSE06-D3(BJ)": 0.64, "ωB97M-V": 0.52}, {"member": "bare Mo(110)", "note": "Mo(CO)₆ → Mo(CO)₅* + CO*. Its top is a constrained structure, and no saddle.", "rev-vdW-DF2": -2.98, "optB88-vdW": -2.87}, {"member": "bare W(110)", "note": "[C₃H₉O₃Si]* + Mo(CO)₆ → [C₃H₉O₃Si]Mo(CO)₅* + CO, where the inhibitor's group is in square brackets. Its top is a constrained structure, and no saddle.", "r²SCAN+rVV10": -0.33, "rev-vdW-DF2": 0.23, "optB88-vdW": 0.25}]}, {"quantity": "the whole precursor's adsorption energy on the layer with one molecule missing, in eV", "methods_and_checks": ["Plane-wave PAW DFT on slabs in the DFT code. Learned potentials proposed the structures, r²SCAN+rVV10 converged them, and any other method is a single point on those. Energies have no zero-point terms. Each member has the fastest of its searched reactions, by transition-state theory at 250 °C and 10 Pa, so the sort can change along the series. A product can fall back until its by-product leaves, or until a further step uses it up, which is assumed to take a second. An H atom that splits off an arriving molecule on a metal is assumed not to return. The layer is one packing in a small periodic cell, on an ideal slab, and a missing molecule repeats in every cell. A real layer has a range of gaps, and boundaries and dirt, and can spread aside to make room. A co-reactant can also change it, as by hydrolysing a silane's remaining ligands. So these numbers don't say whether a real film grows. No barrier in a layer has been checked against a measurement. Forty cases on layers were searched again, from another seed and with twice the effort. In r²SCAN+rVV10, 76 bound states moved by 0.06 eV on average (5% of the binding), and three were lower by 0.2 to 0.9 eV. 126 reactions' tops moved by 0.15 eV (13% of their mean distance from the gas's level): 12 were lower by 0.2 to 1.3 eV, and 14 higher by 0.2 to 1.0. So the fastest rate at 250 °C moved over a hundredfold on 17 of 75 faces. Both searches share their potentials and their rules for sites, and can miss the same path. These are calculated steps on ideal slabs, and no forecast of whether or where a film grows, even where the methods agree. A rule that we built on such steps called 22 of 50 published cases of selective deposition rightly (44%), where always saying “no selectivity” gets 25."], "members": [{"member": "amorphous Al₂O₃ with 7.2 OH per nm²", "r²SCAN+rVV10": -0.79, "rev-vdW-DF2": -0.65, "optB88-vdW": -1.0, "HSE06-D3(BJ)": -0.86, "ωB97M-V": -0.86}, {"member": "amorphous SiO₂ with 4.1 OH per nm²", "r²SCAN+rVV10": -0.74, "rev-vdW-DF2": -0.66, "optB88-vdW": -0.96, "HSE06-D3(BJ)": -0.89, "ωB97M-V": -0.76}, {"member": "bare Mo(110)", "r²SCAN+rVV10": -5.32, "rev-vdW-DF2": -4.83, "optB88-vdW": -4.6}, {"member": "bare W(110)", "r²SCAN+rVV10": -5.23, "rev-vdW-DF2": -4.59, "optB88-vdW": -4.31}]}, {"quantity": "the energy of the fastest reaction's top on the layer with one molecule missing, from the reactants, in eV", "methods_and_checks": ["Plane-wave PAW DFT on slabs in the DFT code. Learned potentials proposed the structures, r²SCAN+rVV10 converged them, and any other method is a single point on those. Energies have no zero-point terms. Each member has the fastest of its searched reactions, by transition-state theory at 250 °C and 10 Pa, so the sort can change along the series. A product can fall back until its by-product leaves, or until a further step uses it up, which is assumed to take a second. An H atom that splits off an arriving molecule on a metal is assumed not to return. The layer is one packing in a small periodic cell, on an ideal slab, and a missing molecule repeats in every cell. A real layer has a range of gaps, and boundaries and dirt, and can spread aside to make room. A co-reactant can also change it, as by hydrolysing a silane's remaining ligands. So these numbers don't say whether a real film grows. No barrier in a layer has been checked against a measurement. Forty cases on layers were searched again, from another seed and with twice the effort. In r²SCAN+rVV10, 76 bound states moved by 0.06 eV on average (5% of the binding), and three were lower by 0.2 to 0.9 eV. 126 reactions' tops moved by 0.15 eV (13% of their mean distance from the gas's level): 12 were lower by 0.2 to 1.3 eV, and 14 higher by 0.2 to 1.0. So the fastest rate at 250 °C moved over a hundredfold on 17 of 75 faces. Both searches share their potentials and their rules for sites, and can miss the same path. These are calculated steps on ideal slabs, and no forecast of whether or where a film grows, even where the methods agree. A rule that we built on such steps called 22 of 50 published cases of selective deposition rightly (44%), where always saying “no selectivity” gets 25."], "members": [{"member": "amorphous Al₂O₃ with 7.2 OH per nm²", "note": "Mo(CO)₆ → Mo(CO)₅* + CO.", "r²SCAN+rVV10": 0.36, "rev-vdW-DF2": 0.56, "optB88-vdW": 0.18, "HSE06-D3(BJ)": 0.4, "ωB97M-V": 0.34}, {"member": "amorphous SiO₂ with 4.1 OH per nm²", "note": "Mo(CO)₆ → Mo(CO)₅* + CO.", "r²SCAN+rVV10": 0.53, "rev-vdW-DF2": 0.66, "optB88-vdW": 0.28, "HSE06-D3(BJ)": 0.44, "ωB97M-V": 0.49}, {"member": "bare Mo(110)", "note": "Mo(CO)₆ → its products* (Mo–C parted). It's taken to have no barrier, which DFT didn't test."}, {"member": "bare W(110)", "note": "Mo(CO)₆ → Mo(CO)₅* + CO*. It's taken to have no barrier, which DFT didn't test."}]}]}